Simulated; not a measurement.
{"material": "I4/mmm ZrH₂(101) on Ia-3 Dy₂O₃(110)", "family": "metals on semiconductors and insulators", "design": {"substrate": "Dy2O3", "film": "ZrH2", "fit": 1}, "method": "One abrupt interface between two stoichiometric slabs in vacuum, at 0 K, with the film strained to the substrate. Indices are on the axes of each space group's standard setting. Each crystal was relaxed beforehand in r²SCAN+rVV10 in VASP. The learned potential PET-MAD ranked its faces and endings, and with D3 chose the arrangement, and but for magnetic metals and some other magnets set the film's thinning and inner displacements and each slab's far face, which DFT holds as they are. r²SCAN+rVV10 in our DFT code (PAW, 480 eV, dipole correction) relaxed up to 6 Å on each side of the interface, and the same atoms of each slab alone, for up to three pairs of endings. The values are those of the pair with the highest work of separation less the cost of its two cuts, which is the potential's less what the bare slabs gain in DFT. Band edges are those of the unstrained bulk crystals in HSE06, plus any spin–orbit shift from r²SCAN in VASP, lined up by the atoms' potentials in each slab's middle, and followed to the interface along any field there.", "check_against_measurements": {"summary": "The barriers were compared with published measurements on 249 pairs, whatever face was measured and with a pair's two barriers related by its measured gap, and were 0.45 eV off for electrons and 0.53 for holes (root mean square), with the largest misses on wide gaps. Their differences between two substrates under one metal beat predicting none, though for electrons only narrowly without the gaps of over 5 eV, but those between two metals on one substrate didn't: they were 0.44 eV off against 0.38, though 70% of those measured at 0.2 eV or more had the right sign. The works were compared with those of 62 pairs, mostly from liquid drops on ceramics or glass and then raised by 28% (the median by which the solid metals' calculated surface energies exceed their liquids' measured surface tensions), and were 0.76 J/m² too high on average, most of all on nitrides, SiC and diamond, and their differences were worse than predicting none (1.04 against 0.54 J/m²). The dipole is unchecked. Where two metals' barriers were calculated to differ by 0.65 eV or more, the measured difference was typically a third of that, so a ranking of metals is the calculation's, and may not hold in real contacts. The 25 electron barriers that were calculated at 0.6 eV or less, with 1.5 eV or more for holes, were 0.5 eV too low on average. About a fifth of the library was added after this comparison: most of its magnets, ordered alloys and semimetals, every crystal of over 24 atoms, and those with Pr, Nd or a noble gas. Eleven electron barriers with those metals, seven of them Cr's, were then 0.77 eV off, or 0.43 without Cr on BN, which was 2.2 eV too low. Three more were stopped unfinished.", "properties": {"electron barrier": {"bar": "missed, with an error in a change of substrate of 0.63 eV, against a bar of 0.40 and 1.31 for predicting no change", "least_change_taken_as_resolved": "0.65 eV"}, "hole barrier": {"bar": "missed, with an error in a change of substrate of 0.80 eV, against a bar of 0.40 and 1.71 for predicting no change", "least_change_taken_as_resolved": "0.8 eV"}}, "failed": {"a barrier's change between two metals on one substrate": "an error of 0.44 eV, against a bar of 0.40 and 0.38 for predicting no change", "work of separation": "an error in a change of 1.04 J/m², against a bar of 0.45 and 0.54 for predicting no change"}}, "known_limit": "Against measurements of liquid metals on crystals with a gap, this method's works of separation did worse than predicting no change. They are those of ideal, clean faces, and can be many times the measured ones, above all on diamond, SiC and nitrides. Where our DFT code holds a lanthanide's 4f shell in the core, it uses pslibrary's PAW files with an added f projector. That projector was set by agreement with VASP, so a repeat in VASP isn't wholly independent.", "warnings": ["The 4f electrons of Dy are held in the core, as for a trivalent atom, by pslibrary's PAW files with an added f projector that was set by agreement with VASP.", "Only those faces of Dy₂O₃ that have small cells were tried, so it may have one of lower energy.", "Nothing tests how far the two crystals would react in time, or whether this interface could be grown. Other faces, endings or oxygen contents can give very different values."], "substrate": {"formula": "Dy2O3", "space_group": "Ia-3", "lattice_lengths_A": [10.57, 10.57, 10.57], "face": "(110)", "cells_in_the_ending": 1, "outer_planes_before_relaxing": "Dy₃O₃, DyO₃ at 0.4 Å, DyO₃ at 1.9 Å, Dy₃O₂ at 2.2 Å", "on_the_relaxed_bare_face": "each element's outermost atom lies at a depth of 0.0 Å for O and 0.0 Å for Dy", "hse06_gap_eV": 5.49, "r2scan_rvv10_gap_without_spin_orbit_coupling_eV": 4.43, "spin_orbit_coupling_included": true, "bare_ionisation_energy_eV": 5.86, "bare_electron_affinity_eV": 0.37}, "film": {"formula": "ZrH2", "space_group": "I4/mmm", "lattice_lengths_A": [3.508, 3.508, 4.443], "face": "(101)", "cells_in_the_ending": 1, "outer_planes_before_relaxing": "H, Zr at 0.7 Å, H at 1.4 Å, H at 2.8 Å", "on_the_relaxed_bare_face": "each element's outermost atom lies at a depth of 0.0 Å for H and 0.9 Å for Zr", "note": "The lattice lengths are the unstrained crystal's, and the bare levels the strained film's.", "bare_work_function_eV": 3.77}, "fit": "16 cells of ZrH₂(101) on 2 of Dy₂O₃(110), with [1-2-1] along [1-1-1], in 158.0 Å² and 392 atoms; the film is strained by +2.7% and −3.2% in the plane and +0.4% along its normal", "values": {"electron_barrier_eV": 1.51, "hole_barrier_eV": 3.98, "work_of_separation_J_per_m2": 1.1, "shortest_distance_across_A": 2.11, "interface_dipole_eV": 1.9}, "standard_errors": {"electron_barrier_eV": 0.12, "hole_barrier_eV": 0.12, "interface_dipole_eV": 0.02, "shortest_distance_across_A": 0.02}, "definitions": {"electron_barrier_eV": "The substrate's conduction edge less the Fermi level.", "hole_barrier_eV": "The Fermi level less the substrate's valence edge.", "work_of_separation_J_per_m2": "The energy to part the interface into two relaxed slabs, with the film still strained.", "shortest_distance_across_A": "The shortest distance between an atom of the substrate and one of the film.", "interface_dipole_eV": "How far joining raises the film's levels against the substrate's, from where a common vacuum level puts them.", "standard_errors": "Rough allowances for tied endings, a field in a slab, charge in r²SCAN's bands or a semimetal's gap on the k-mesh. They aren't statistical, and leave out the method's own error."}, "search": ["the learned potential PET-MAD, with D3's dispersion, relaxed 32 placings of 2 pairs of endings, and has a work of separation of 1.16 J/m² for this one", "Dy₂O₃ ends, before relaxing and in one cell of its face, in Dy₃O₃, DyO₃ at 0.4 Å, DyO₃ at 1.9 Å, Dy₃O₂ at 2.2 Å", "ZrH₂ ends, before relaxing and in one cell of its face, in H, Zr at 0.7 Å, H at 1.4 Å, H at 2.8 Å", "the potential has no spin, and was given Y in place of Dy"], "other_endings": ["in the same DFT with Dy₂O₃ ending in DyO₃, Dy₃O₂ at 0.4 Å, O at 0.6 Å, Dy₃O₃ at 2.1 Å, which ranks 0.01 J/m² behind: electron barrier 1.26 eV, hole barrier 4.23 eV, dipole +1.94 eV and work of separation 1.09 J/m², with a bare ionisation energy of 6.06 eV for Dy₂O₃ and Zr–O nearest across (its joined cell's furthest atom, of Zr, moved 0.89 Å)", "another pair of endings ties with the first, in this ranking or in the potential's alone, so its values could have come first"], "bonding": "shortest distance across 2.11 Å (Zr–O, the film's atom first); contacts within 1.17 times their covalent radii and 0.7 Å of both atoms' shortest: Zr–O 4.4 per nm² at 2.11–2.65 Å, H–Dy 3.8 per nm² at 2.22–2.55 Å, Zr–Dy 2.5 per nm² at 3.08–3.34 Å", "structure": {"cell_A": [[9.154, 0.0, 0.0], [3.051, 17.26, 0.0], [0.0, 0.0, 43.2]], "symbols": "O Dy O O Dy Dy O O Dy O Dy O O O Dy Dy O O O Dy O Dy O O Dy Dy O O Dy O Dy O O O Dy Dy O O O Dy O Dy O O Dy Dy O O Dy O Dy O O O Dy Dy O O O Dy O Dy O O Dy Dy O O Dy O Dy O O O Dy Dy O O O Dy O Dy O O Dy Dy O O Dy O Dy O O O Dy Dy O O O Dy O Dy O O Dy Dy O O Dy O Dy O O O Dy Dy O O O Dy O Dy O O Dy Dy O O Dy O Dy O O O Dy Dy O O O Dy O Dy O O Dy Dy O O Dy O Dy O O O Dy Dy O O O Dy O Dy O O Dy Dy O O Dy O Dy O O O Dy Dy O O O Dy O Dy O O Dy Dy O O Dy O Dy O O O Dy Dy O O O Dy H Zr H H Zr H H Zr H H Zr H H Zr H H Zr H H Zr H H Zr H H Zr H H Zr H H Zr H H Zr H H Zr H H Zr H H Zr H H Zr H H Zr H H Zr H H Zr H H Zr H H Zr H H Zr H H Zr H H Zr H H Zr H H Zr H H Zr H H Zr H H Zr H H Zr H H Zr H H Zr H H Zr H H Zr H H Zr H H Zr H H Zr H H Zr H H Zr H H Zr H H Zr H H Zr H H Zr H H Zr H H Zr H H Zr H H Zr H H Zr H H Zr H H Zr H H Zr H H Zr H H Zr H H Zr H H Zr H H Zr H H Zr H H Zr H H Zr H H Zr H H Zr H H Zr H H Zr H H Zr H", "substrate_atoms": 200, "positions_from_the_learned_potential_A": [[0.85, 4.25, 7.09], [4.31, 0.21, 7.27], [3.82, 2.33, 7.15], [6.64, 5.92, 7.31], [1.54, 2.22, 7.45], [4.6, 6.52, 7.48], [2.44, 6.97, 7.35], [8.49, 1.95, 7.66], [7.91, 4.16, 7.63], [2.26, 0.02, 7.7], [1.72, 5.34, 8.8], [5.24, 7.82, 9.04], [5.24, 0.81, 9.1], [4.03, 5.22, 9.08], [4.4, 2.99, 9.19], [7.44, 7.25, 9.11], [6.59, 3.38, 9.33], [2.08, 3.1, 9.37], [8.69, 5.39, 9.33], [7.47, 1.25, 9.44], [8.42, 8.53, 10.75], [4.37, 6.62, 10.87], [2.05, 6.43, 10.82], [8.69, 2.31, 11.01], [7.64, 4.32, 11.09], [7.62, 17.26, 11.1], [6.58, 6.33, 11.15], [4.05, 2.21, 11.32], [1.73, 2.02, 11.32], [6.84, 0.07, 11.41], [7.82, 7.41, 12.71], [6.58, 3.23, 12.79], [4.05, 5.57, 12.8], [8.68, 5.25, 12.88], [1.72, 5.67, 12.95], [7.82, 1.36, 12.95], [2.05, 3.46, 13.03], [10.01, 7.83, 13.11], [0.85, 0.8, 13.12], [4.38, 3.38, 13.2], [3.9, 8.62, 14.5], [7.43, 4.45, 14.58], [6.83, 6.71, 14.59], [3.78, 1.84, 14.73], [4.58, 6.47, 14.82], [1.53, 2.16, 14.82], [8.43, 2.48, 14.91], [2.32, 6.24, 15.05], [1.72, 8.49, 15.06], [5.25, 4.32, 15.14], [7.82, 0.94, 16.45], [2.2, 3.51, 16.53], [8.3, 5.11, 16.54], [1.0, 0.86, 16.61], [7.43, 7.27, 16.69], [4.38, 2.96, 16.69], [9.63, 7.7, 16.77], [5.11, 7.37, 16.85], [5.63, 1.09, 16.86], [1.33, 5.53, 16.93], [5.38, 4.23, 18.24], [1.33, 2.3, 18.32], [8.16, 2.11, 18.33], [2.58, 6.61, 18.47], [4.58, 0.0, 18.56], [7.63, 4.32, 18.56], [3.53, 2.02, 18.65], [7.1, 6.52, 18.79], [4.77, 6.33, 18.8], [9.88, 4.4, 18.88], [4.76, 3.11, 20.17], [9.63, 7.5, 20.26], [1.0, 1.25, 20.32], [5.61, 0.96, 20.38], [7.81, 1.35, 20.4], [1.76, 5.65, 20.39], [5.13, 7.76, 20.6], [6.96, 3.55, 20.65], [3.96, 5.12, 20.64], [7.44, 7.7, 20.63], [0.87, 4.3, 22.03], [4.37, 0.14, 22.05], [3.69, 2.45, 22.08], [6.93, 6.15, 22.28], [1.48, 2.11, 22.32], [4.65, 6.48, 22.39], [2.41, 6.75, 22.35], [8.39, 1.96, 22.53], [7.86, 4.18, 22.57], [5.24, 17.26, 22.69], [1.81, 5.24, 23.82], [5.45, 7.83, 23.96], [5.28, 0.98, 23.88], [3.97, 5.12, 24.35], [4.37, 2.97, 24.1], [7.56, 7.35, 24.06], [6.72, 3.49, 24.39], [1.93, 2.98, 24.42], [9.02, 5.78, 24.51], [7.34, 1.13, 24.24], [6.96, 12.88, 7.09], [10.41, 8.84, 7.27], [9.93, 10.96, 7.15], [3.59, 14.55, 7.31], [7.64, 10.85, 7.45], [10.71, 15.15, 7.48], [8.55, 15.6, 7.35], [5.44, 10.58, 7.66], [4.86, 12.79, 7.63], [8.37, 8.65, 7.7], [7.82, 13.97, 8.8], [11.35, 16.45, 9.04], [2.19, 9.44, 9.1], [10.14, 13.85, 9.08], [10.5, 11.62, 9.19], [4.39, 15.88, 9.11], [3.54, 12.01, 9.33], [8.18, 11.73, 9.37], [5.64, 14.02, 9.33], [4.41, 9.89, 9.44], [5.37, 17.16, 10.75], [10.47, 15.25, 10.87], [8.15, 15.06, 10.82], [5.64, 10.94, 11.01], [4.59, 12.95, 11.09], [10.67, 8.63, 11.1], [3.53, 14.96, 11.15], [10.15, 10.84, 11.32], [7.83, 10.65, 11.32], [3.79, 8.7, 11.41], [4.77, 16.04, 12.71], [3.53, 11.86, 12.79], [10.15, 14.2, 12.8], [5.63, 13.88, 12.88], [7.82, 14.3, 12.95], [4.77, 9.99, 12.95], [8.16, 12.09, 13.03], [6.95, 16.46, 13.11], [6.95, 9.44, 13.12], [10.48, 12.01, 13.2], [10.01, 17.25, 14.5], [4.38, 13.08, 14.58], [3.78, 15.34, 14.59], [9.88, 10.47, 14.73], [10.68, 15.1, 14.82], [7.63, 10.79, 14.82], [5.38, 11.11, 14.91], [8.43, 14.87, 15.05], [7.82, 17.12, 15.06], [11.35, 12.95, 15.14], [4.77, 9.57, 16.45], [8.3, 12.14, 16.53], [5.25, 13.74, 16.54], [7.1, 9.49, 16.61], [4.38, 15.9, 16.69], [10.48, 11.59, 16.69], [6.58, 16.33, 16.77], [11.21, 16.0, 16.85], [2.58, 9.72, 16.86], [7.43, 14.16, 16.93], [2.32, 12.86, 18.24], [7.43, 10.93, 18.32], [5.11, 10.74, 18.33], [8.68, 15.24, 18.47], [10.68, 8.63, 18.56], [4.58, 12.95, 18.56], [9.63, 10.65, 18.65], [4.05, 15.15, 18.79], [10.88, 14.96, 18.8], [6.83, 13.03, 18.88], [10.87, 11.75, 20.16], [6.57, 16.19, 20.28], [7.09, 9.91, 20.33], [2.6, 9.56, 20.31], [4.77, 10.01, 20.43], [7.81, 14.29, 20.42], [11.23, 16.42, 20.48], [3.92, 12.16, 20.68], [9.97, 13.76, 20.55], [4.38, 16.3, 20.63], [6.93, 12.96, 22.11], [10.53, 8.73, 21.99], [9.81, 10.95, 21.95], [3.83, 14.76, 22.25], [7.62, 10.8, 22.35], [10.66, 15.11, 22.27], [8.41, 15.46, 22.39], [5.37, 10.58, 22.58], [4.72, 12.76, 22.73], [8.34, 8.67, 22.62], [7.92, 13.87, 23.89], [11.38, 16.5, 23.86], [2.32, 9.4, 23.79], [10.13, 13.6, 23.64], [10.49, 11.52, 23.96], [4.29, 15.91, 24.07], [3.49, 11.81, 24.51], [8.32, 11.71, 24.48], [5.6, 14.04, 24.47], [4.34, 9.69, 24.26], [7.13, 10.92, 36.11], [8.43, 9.48, 35.26], [5.96, 12.36, 34.6], [8.74, 9.49, 33.24], [6.27, 12.37, 32.48], [7.6, 10.92, 31.78], [6.45, 12.34, 30.42], [7.79, 10.91, 29.75], [9.09, 9.45, 28.97], [7.96, 10.87, 27.66], [6.02, 10.53, 27.19], [6.72, 12.23, 26.28], [9.8, 13.07, 36.11], [11.1, 11.64, 35.26], [8.63, 14.52, 34.6], [2.25, 11.64, 33.24], [8.94, 14.53, 32.48], [10.27, 13.08, 31.78], [9.14, 14.48, 30.42], [10.46, 13.07, 29.68], [2.64, 11.65, 28.94], [10.63, 13.04, 27.54], [8.69, 12.57, 26.81], [9.45, 14.46, 26.12], [3.89, 12.0, 36.11], [5.19, 10.56, 35.26], [2.72, 13.44, 34.6], [5.49, 10.57, 33.24], [3.03, 13.45, 32.48], [4.36, 12.0, 31.78], [3.21, 13.44, 30.41], [4.53, 12.04, 29.7], [5.83, 10.54, 29.15], [4.76, 12.11, 27.56], [2.9, 11.71, 26.81], [3.53, 13.57, 26.17], [9.23, 16.31, 36.11], [10.53, 14.87, 35.26], [5.01, 0.49, 34.6], [10.83, 14.88, 33.24], [5.32, 0.5, 32.48], [9.7, 16.31, 31.78], [5.58, 0.5, 30.45], [9.94, 16.28, 29.8], [11.27, 14.86, 28.98], [10.15, 16.26, 27.74], [8.28, 15.83, 27.06], [6.07, 0.41, 26.41], [3.32, 15.23, 36.11], [4.61, 13.79, 35.26], [11.3, 16.67, 34.6], [4.92, 13.8, 33.24], [11.61, 16.68, 32.48], [3.78, 15.23, 31.78], [11.86, 16.67, 30.44], [4.02, 15.2, 29.73], [5.33, 13.79, 28.94], [4.22, 15.18, 27.64], [11.41, 14.88, 26.95], [3.17, 16.67, 26.33], [6.56, 14.15, 36.11], [7.86, 12.71, 35.26], [5.39, 15.59, 34.6], [8.16, 12.72, 33.24], [5.7, 15.61, 32.48], [7.03, 14.16, 31.78], [5.94, 15.56, 30.43], [7.22, 14.11, 29.7], [8.55, 12.68, 28.95], [7.39, 14.04, 27.59], [5.53, 13.87, 26.59], [6.37, 15.74, 26.17], [5.6, 2.29, 36.11], [6.9, 0.85, 35.26], [4.43, 3.73, 34.6], [7.21, 0.86, 33.24], [4.75, 3.74, 32.48], [6.07, 2.29, 31.78], [4.93, 3.72, 30.4], [6.33, 2.33, 29.76], [7.65, 0.85, 29.19], [6.56, 2.27, 27.66], [4.66, 1.77, 27.15], [5.03, 3.53, 26.24], [8.85, 1.21, 36.11], [4.04, 17.03, 35.26], [7.68, 2.65, 34.6], [4.35, 17.04, 33.24], [7.99, 2.66, 32.48], [9.31, 1.21, 31.78], [8.24, 2.68, 30.41], [0.44, 1.25, 29.77], [4.8, 17.02, 29.13], [0.74, 1.25, 27.67], [7.99, 0.77, 27.25], [8.48, 2.31, 26.02], [2.93, 0.13, 36.11], [7.28, 15.95, 35.26], [1.76, 1.57, 34.6], [7.59, 15.96, 33.24], [2.08, 1.58, 32.48], [3.4, 0.13, 31.78], [2.35, 1.58, 30.43], [3.67, 0.11, 29.81], [8.03, 15.9, 29.07], [3.95, 0.01, 27.79], [5.09, 16.99, 27.16], [2.86, 1.36, 26.2], [8.27, 4.44, 36.11], [9.57, 3.01, 35.26], [7.1, 5.89, 34.6], [0.73, 3.01, 33.24], [7.42, 5.9, 32.48], [8.74, 4.45, 31.78], [7.59, 5.84, 30.37], [8.92, 4.42, 29.57], [1.15, 3.01, 28.87], [9.0, 4.3, 27.29], [7.05, 3.91, 26.48], [7.46, 5.98, 26.2], [2.36, 3.36, 36.11], [3.66, 1.93, 35.26], [1.19, 4.81, 34.6], [3.97, 1.94, 33.24], [1.5, 4.82, 32.48], [2.83, 3.37, 31.78], [1.66, 4.77, 30.37], [3.01, 3.38, 29.66], [4.4, 1.94, 29.11], [3.15, 3.31, 27.53], [1.43, 2.84, 26.46], [1.84, 4.89, 26.1], [7.7, 7.68, 36.11], [9.0, 6.24, 35.26], [6.53, 9.12, 34.6], [9.31, 6.25, 33.24], [6.84, 9.13, 32.48], [8.17, 7.68, 31.78], [7.02, 9.1, 30.43], [8.33, 7.65, 29.71], [9.61, 6.22, 28.85], [8.31, 7.65, 27.61], [6.27, 7.34, 27.01], [7.13, 9.07, 26.2], [1.79, 6.6, 36.11], [3.09, 5.16, 35.26], [9.77, 8.04, 34.6], [3.4, 5.17, 33.24], [10.09, 8.05, 32.48], [2.26, 6.6, 31.78], [10.25, 8.03, 30.4], [2.38, 6.56, 29.67], [3.73, 5.15, 28.87], [2.37, 6.5, 27.55], [9.51, 6.22, 26.69], [10.41, 7.99, 26.11], [5.03, 5.52, 36.11], [6.33, 4.08, 35.26], [3.86, 6.96, 34.6], [6.64, 4.09, 33.24], [4.17, 6.98, 32.48], [5.5, 5.53, 31.78], [4.32, 6.91, 30.4], [5.66, 5.47, 29.65], [7.0, 4.07, 28.85], [5.71, 5.41, 27.48], [3.8, 5.16, 26.7], [4.38, 7.07, 26.25], [10.37, 9.84, 36.11], [2.52, 8.4, 35.26], [9.2, 11.28, 34.6], [2.82, 8.41, 33.24], [9.51, 11.29, 32.48], [10.84, 9.84, 31.78], [9.71, 11.3, 30.41], [1.85, 9.87, 29.72], [3.15, 8.39, 29.08], [1.93, 9.92, 27.62], [9.17, 9.4, 26.93], [10.14, 11.2, 26.2], [4.46, 8.76, 36.11], [5.76, 7.32, 35.26], [3.29, 10.2, 34.6], [6.07, 7.33, 33.24], [3.6, 10.21, 32.48], [4.93, 8.76, 31.78], [3.77, 10.22, 30.42], [5.07, 8.74, 29.8], [6.39, 7.3, 29.03], [5.07, 8.78, 27.75], [3.09, 8.35, 27.1], [4.09, 10.09, 26.43]], "relaxed_positions_A": [[0.85, 4.25, 7.09], [4.31, 0.21, 7.27], [3.82, 2.33, 7.15], [6.64, 5.92, 7.31], [1.54, 2.22, 7.45], [4.6, 6.52, 7.48], [2.44, 6.97, 7.35], [8.49, 1.95, 7.66], [7.91, 4.16, 7.63], [2.26, 0.02, 7.7], [1.72, 5.34, 8.8], [5.24, 7.82, 9.04], [5.24, 0.81, 9.1], [4.03, 5.22, 9.08], [4.4, 2.99, 9.19], [7.44, 7.25, 9.11], [6.59, 3.38, 9.33], [2.08, 3.1, 9.37], [8.69, 5.39, 9.33], [7.47, 1.25, 9.44], [8.42, 8.53, 10.75], [4.37, 6.62, 10.87], [2.05, 6.43, 10.82], [8.69, 2.31, 11.01], [7.64, 4.32, 11.09], [7.62, 17.26, 11.1], [6.58, 6.33, 11.15], [4.05, 2.21, 11.32], [1.73, 2.02, 11.32], [6.84, 0.07, 11.41], [7.82, 7.41, 12.71], [6.58, 3.23, 12.79], [4.05, 5.57, 12.8], [8.68, 5.25, 12.88], [1.72, 5.67, 12.95], [7.82, 1.36, 12.95], [2.05, 3.46, 13.03], [10.01, 7.83, 13.11], [0.85, 0.8, 13.12], [4.38, 3.38, 13.2], [3.9, 8.62, 14.5], [7.43, 4.45, 14.58], [6.83, 6.71, 14.59], [3.78, 1.84, 14.73], [4.58, 6.47, 14.82], [1.53, 2.16, 14.82], [8.43, 2.48, 14.91], [2.32, 6.24, 15.05], [1.72, 8.49, 15.06], [5.25, 4.32, 15.14], [7.82, 0.94, 16.45], [2.2, 3.51, 16.53], [8.3, 5.11, 16.54], [1.0, 0.86, 16.61], [7.43, 7.27, 16.69], [4.38, 2.96, 16.69], [9.63, 7.7, 16.77], [5.11, 7.37, 16.85], [5.63, 1.09, 16.86], [1.33, 5.53, 16.93], [5.38, 4.23, 18.24], [1.33, 2.3, 18.32], [8.16, 2.11, 18.33], [2.58, 6.61, 18.47], [4.58, 0.0, 18.56], [7.63, 4.32, 18.56], [3.53, 2.02, 18.65], [7.1, 6.52, 18.79], [4.77, 6.33, 18.8], [9.88, 4.4, 18.88], [4.78, 3.11, 20.19], [9.63, 7.5, 20.23], [0.99, 1.26, 20.29], [5.62, 0.96, 20.36], [7.82, 1.36, 20.42], [1.77, 5.66, 20.41], [5.13, 7.76, 20.56], [6.97, 3.56, 20.63], [3.95, 5.13, 20.61], [7.44, 7.71, 20.65], [0.88, 4.31, 22.01], [4.37, 0.15, 22.05], [3.69, 2.45, 22.04], [6.95, 6.16, 22.25], [1.49, 2.12, 22.33], [4.65, 6.47, 22.41], [2.42, 6.77, 22.31], [8.39, 1.98, 22.51], [7.88, 4.19, 22.59], [5.25, 17.26, 22.66], [1.84, 5.26, 23.81], [5.47, 7.86, 23.91], [5.29, 0.98, 23.85], [4.01, 5.13, 24.27], [4.38, 2.97, 24.12], [7.56, 7.36, 24.05], [6.72, 3.5, 24.39], [1.92, 3.01, 24.37], [9.02, 5.76, 24.49], [7.34, 1.13, 24.24], [6.96, 12.88, 7.09], [10.41, 8.84, 7.27], [9.93, 10.96, 7.15], [3.59, 14.55, 7.31], [7.64, 10.85, 7.45], [10.71, 15.15, 7.48], [8.55, 15.6, 7.35], [5.44, 10.58, 7.66], [4.86, 12.79, 7.63], [8.37, 8.65, 7.7], [7.82, 13.97, 8.8], [11.35, 16.45, 9.04], [2.19, 9.44, 9.1], [10.14, 13.85, 9.08], [10.5, 11.62, 9.19], [4.39, 15.88, 9.11], [3.54, 12.01, 9.33], [8.18, 11.73, 9.37], [5.64, 14.02, 9.33], [4.41, 9.89, 9.44], [5.37, 17.16, 10.75], [10.47, 15.25, 10.87], [8.15, 15.06, 10.82], [5.64, 10.94, 11.01], [4.59, 12.95, 11.09], [10.67, 8.63, 11.1], [3.53, 14.96, 11.15], [10.15, 10.84, 11.32], [7.83, 10.65, 11.32], [3.79, 8.7, 11.41], [4.77, 16.04, 12.71], [3.53, 11.86, 12.79], [10.15, 14.2, 12.8], [5.63, 13.88, 12.88], [7.82, 14.3, 12.95], [4.77, 9.99, 12.95], [8.16, 12.09, 13.03], [6.95, 16.46, 13.11], [6.95, 9.44, 13.12], [10.48, 12.01, 13.2], [10.01, 17.25, 14.5], [4.38, 13.08, 14.58], [3.78, 15.34, 14.59], [9.88, 10.47, 14.73], [10.68, 15.1, 14.82], [7.63, 10.79, 14.82], [5.38, 11.11, 14.91], [8.43, 14.87, 15.05], [7.82, 17.12, 15.06], [11.35, 12.95, 15.14], [4.77, 9.57, 16.45], [8.3, 12.14, 16.53], [5.25, 13.74, 16.54], [7.1, 9.49, 16.61], [4.38, 15.9, 16.69], [10.48, 11.59, 16.69], [6.58, 16.33, 16.77], [11.21, 16.0, 16.85], [2.58, 9.72, 16.86], [7.43, 14.16, 16.93], [2.32, 12.86, 18.24], [7.43, 10.93, 18.32], [5.11, 10.74, 18.33], [8.68, 15.24, 18.47], [10.68, 8.63, 18.56], [4.58, 12.95, 18.56], [9.63, 10.65, 18.65], [4.05, 15.15, 18.79], [10.88, 14.96, 18.8], [6.83, 13.03, 18.88], [10.88, 11.75, 20.17], [6.56, 16.19, 20.25], [7.1, 9.9, 20.3], [2.61, 9.56, 20.29], [4.78, 10.01, 20.44], [7.81, 14.3, 20.43], [11.23, 16.43, 20.44], [3.91, 12.16, 20.64], [9.97, 13.76, 20.52], [4.37, 16.31, 20.65], [6.94, 12.96, 22.07], [10.53, 8.74, 21.98], [9.84, 10.95, 21.95], [3.82, 14.78, 22.23], [7.64, 10.81, 22.35], [10.65, 15.12, 22.26], [8.4, 15.47, 22.37], [5.39, 10.59, 22.55], [4.73, 12.77, 22.72], [8.36, 8.67, 22.61], [7.92, 13.85, 23.87], [11.39, 16.52, 23.8], [2.37, 9.41, 23.74], [10.12, 13.58, 23.6], [10.51, 11.52, 23.99], [4.29, 15.92, 24.06], [3.53, 11.83, 24.42], [8.3, 11.71, 24.39], [5.6, 14.05, 24.43], [4.36, 9.73, 24.25], [7.02, 10.9, 36.14], [8.32, 9.46, 35.29], [5.85, 12.34, 34.63], [8.63, 9.47, 33.26], [6.16, 12.35, 32.5], [7.49, 10.9, 31.81], [6.42, 12.33, 30.44], [7.78, 10.89, 29.77], [9.07, 9.42, 29.03], [7.98, 10.87, 27.65], [6.05, 10.53, 27.2], [6.74, 12.24, 26.26], [9.69, 13.06, 36.14], [10.99, 11.62, 35.29], [8.52, 14.5, 34.63], [2.14, 11.63, 33.26], [8.83, 14.51, 32.5], [10.16, 13.06, 31.81], [9.1, 14.47, 30.43], [10.44, 13.05, 29.71], [2.63, 11.63, 28.97], [10.62, 13.03, 27.59], [8.71, 12.61, 26.85], [9.47, 14.45, 26.12], [3.78, 11.98, 36.14], [5.08, 10.54, 35.29], [2.61, 13.42, 34.63], [5.39, 10.55, 33.26], [2.92, 13.43, 32.5], [4.25, 11.98, 31.81], [3.17, 13.42, 30.42], [4.51, 12.02, 29.73], [5.82, 10.53, 29.15], [4.77, 12.1, 27.56], [2.9, 11.69, 26.86], [3.48, 13.55, 26.13], [9.12, 16.3, 36.14], [10.42, 14.86, 35.29], [4.9, 0.48, 34.63], [10.73, 14.87, 33.26], [5.21, 0.49, 32.5], [9.59, 16.3, 31.81], [5.55, 0.49, 30.46], [9.92, 16.27, 29.8], [11.24, 14.84, 29.02], [10.14, 16.26, 27.73], [8.26, 15.8, 27.07], [6.01, 0.37, 26.39], [3.21, 15.22, 36.14], [4.51, 13.78, 35.29], [11.19, 16.66, 34.63], [4.81, 13.79, 33.26], [11.5, 16.67, 32.5], [3.68, 15.22, 31.81], [11.83, 16.67, 30.46], [3.99, 15.2, 29.75], [5.29, 13.78, 28.98], [4.21, 15.16, 27.66], [11.42, 14.86, 26.99], [3.11, 16.65, 26.33], [6.45, 14.14, 36.14], [7.75, 12.7, 35.29], [5.28, 15.58, 34.63], [8.06, 12.71, 33.26], [5.59, 15.59, 32.5], [6.92, 14.14, 31.81], [5.89, 15.56, 30.44], [7.18, 14.09, 29.7], [8.54, 12.66, 28.95], [7.36, 14.05, 27.6], [5.52, 13.86, 26.53], [6.35, 15.77, 26.09], [5.5, 2.27, 36.14], [6.79, 0.83, 35.29], [4.33, 3.71, 34.63], [7.1, 0.84, 33.26], [4.64, 3.72, 32.5], [5.96, 2.27, 31.81], [4.87, 3.7, 30.41], [6.29, 2.32, 29.76], [7.62, 0.84, 29.19], [6.53, 2.25, 27.67], [4.63, 1.77, 27.12], [5.04, 3.55, 26.24], [8.74, 1.19, 36.14], [3.93, 17.01, 35.29], [7.57, 2.63, 34.63], [4.24, 17.02, 33.26], [7.88, 2.65, 32.5], [9.21, 1.2, 31.81], [8.19, 2.65, 30.43], [0.42, 1.24, 29.78], [4.78, 17.01, 29.12], [0.73, 1.25, 27.66], [7.97, 0.78, 27.23], [8.47, 2.33, 25.96], [2.83, 0.11, 36.14], [7.18, 15.94, 35.29], [1.66, 1.56, 34.63], [7.48, 15.94, 33.26], [1.97, 1.57, 32.5], [3.29, 0.12, 31.81], [2.31, 1.57, 30.43], [3.66, 0.1, 29.81], [8.0, 15.88, 29.07], [3.9, -0.01, 27.75], [5.03, 16.97, 27.14], [2.85, 1.3, 26.11], [8.17, 4.43, 36.14], [9.46, 2.99, 35.29], [7.0, 5.87, 34.63], [0.62, 3.0, 33.26], [7.31, 5.88, 32.5], [8.63, 4.43, 31.81], [7.52, 5.82, 30.39], [8.88, 4.4, 29.61], [1.1, 3.01, 28.89], [9.01, 4.27, 27.23], [7.03, 3.88, 26.48], [7.47, 5.94, 26.17], [2.25, 3.35, 36.14], [3.55, 1.91, 35.29], [1.08, 4.79, 34.63], [3.86, 1.92, 33.26], [1.4, 4.8, 32.5], [2.72, 3.35, 31.81], [1.6, 4.77, 30.38], [2.97, 3.37, 29.66], [4.35, 1.92, 29.09], [3.17, 3.29, 27.53], [1.48, 2.83, 26.43], [1.87, 4.89, 26.07], [7.59, 7.66, 36.14], [8.89, 6.23, 35.29], [6.42, 9.11, 34.63], [9.2, 6.24, 33.26], [6.74, 9.12, 32.5], [8.06, 7.67, 31.81], [6.98, 9.08, 30.44], [8.29, 7.6, 29.71], [9.57, 6.17, 28.85], [8.3, 7.61, 27.62], [6.28, 7.3, 27.02], [7.17, 9.07, 26.17], [1.68, 6.59, 36.14], [2.98, 5.15, 35.29], [9.67, 8.03, 34.63], [3.29, 5.16, 33.26], [9.98, 8.04, 32.5], [2.15, 6.59, 31.81], [10.2, 8.01, 30.42], [2.33, 6.54, 29.66], [3.68, 5.14, 28.87], [2.37, 6.49, 27.54], [9.53, 6.2, 26.65], [10.41, 8.01, 26.05], [4.92, 5.51, 36.14], [6.22, 4.07, 35.29], [3.75, 6.95, 34.63], [6.53, 4.08, 33.26], [4.07, 6.96, 32.5], [5.39, 5.51, 31.81], [4.25, 6.9, 30.41], [5.6, 5.46, 29.67], [6.96, 4.07, 28.88], [5.71, 5.4, 27.5], [3.82, 5.17, 26.68], [4.41, 7.05, 26.19], [10.26, 9.82, 36.14], [2.41, 8.38, 35.29], [9.09, 11.26, 34.63], [2.72, 8.39, 33.26], [9.41, 11.28, 32.5], [10.73, 9.83, 31.81], [9.68, 11.27, 30.43], [1.83, 9.84, 29.74], [3.12, 8.36, 29.05], [1.95, 9.89, 27.65], [9.2, 9.35, 27.02], [10.11, 11.17, 26.22], [4.35, 8.74, 36.14], [5.65, 7.31, 35.29], [3.18, 10.19, 34.63], [5.96, 7.31, 33.26], [3.49, 10.2, 32.5], [4.82, 8.75, 31.81], [3.74, 10.2, 30.43], [5.06, 8.71, 29.79], [6.35, 7.26, 29.02], [5.08, 8.78, 27.73], [3.11, 8.34, 27.06], [4.1, 10.09, 26.43]], "largest_force_eV_per_A": 0.039}, "run_times": ["structure search with the learned potential PET-MAD and D3 (392 atoms): 1,389 s on 16 vCPUs (AMD EPYC).", "r²SCAN+rVV10 potentials and edges of a bulk crystal in our DFT code (40 atoms): 9 s on 16 vCPUs (AMD EPYC).", "HSE06 band edges of a bulk crystal in our DFT code (40 atoms): 116 s on 60 vCPUs (AMD EPYC).", "r²SCAN+rVV10 relaxation of a slab in our DFT code, 5 runs (192 to 392 atoms): 173 to 3,503 s each on 16 vCPUs (AMD EPYC).", "r²SCAN+rVV10 single point of a slab in our DFT code, 2 runs (392 atoms): 474 to 633 s each on 60 vCPUs (AMD EPYC, Intel Xeon).", "r²SCAN+rVV10 single point of a slab in our DFT code, 3 runs (192 to 200 atoms): 138 to 284 s each on 16 vCPUs (AMD EPYC, Intel Xeon)."]}